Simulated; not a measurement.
{"material": "R-3m KTbS₂(0001) on Fm-3m ZrO₂(111)", "family": "junctions of semiconductors and insulators", "design": {"substrate": "ZrO2 Fm-3m", "film": "KTbS2", "fit": 1}, "method": "One abrupt interface between two stoichiometric slabs in vacuum, at 0 K, with the film strained to the substrate. Indices are on the axes of each space group's standard setting. Each crystal was relaxed beforehand in r²SCAN+rVV10 in VASP. The learned potential PET-MAD ranked its faces and endings, and with D3 chose the arrangement, and but for magnetic metals and some other magnets set the film's thinning and inner displacements and each slab's far face, which DFT holds as they are. r²SCAN+rVV10 in our DFT code (PAW, 480 eV, dipole correction) relaxed up to 6 Å on each side of the interface, and the same atoms of each slab alone, for up to three pairs of endings. The values are those of the pair with the highest work of separation less the cost of its two cuts, which is the potential's less what the bare slabs gain in DFT. Band edges are those of the unstrained bulk crystals in HSE06, plus any spin–orbit shift from r²SCAN in VASP, lined up by the atoms' potentials in each slab's middle, and followed to the interface along any field there.", "check_against_measurements": {"summary": "The valence offsets were compared with published measurements on 103 pairs, whatever face was measured, and the conduction offsets on 40, many of them derived from measured gaps. They were 0.91 and 0.93 eV off (root mean square). Half of the valence offsets were within 0.38 eV, but 19 missed by over 1 eV, and the worst by 3.9 eV. Sorted afterwards, those with a face that is said to be made neutral by a partly filled plane, or with a warning of a field, did no better than predicting no change, and those with a gap of over 6 eV were about 1.2 eV off. The work and the dipole are unchecked. About a fifth of the library was added after this comparison: most of its magnets, ordered alloys and semimetals, every crystal of over 24 atoms, and those with Pr, Nd or a noble gas.", "properties": {"valence offset": {"bar": "missed, with a mean error in a change of 0.92 eV, against a bar of 0.35 and 1.76 for predicting no change", "least_change_taken_as_resolved": "0.95 eV"}, "conduction offset": {"bar": "missed, with a mean error in a change of 0.70 eV, against a bar of 0.35 and 1.42 for predicting no change", "least_change_taken_as_resolved": "0.95 eV"}}}, "known_limit": "Where our DFT code holds a lanthanide's 4f shell in the core, it uses pslibrary's PAW files with an added f projector. That projector was set by agreement with VASP, so a repeat in VASP isn't wholly independent. Our DFT code often warns that a k-mesh, which is shifted off Γ, lacks the crystal's symmetry. For 107 bulk crystals with that warning, the HSE06 gaps were within 0.1 eV of VASP's. Its effect on the slabs is untested.", "warnings": ["The 4f electrons of Tb are held in the core, as for a trivalent atom, by pslibrary's PAW files with an added f projector that was set by agreement with VASP.", "Nothing tests how far the two crystals would react in time, or whether this interface could be grown. Other faces, endings or oxygen contents can give very different values."], "caution": "Some of these results are doubtful; see the notes after them.", "substrate": {"formula": "ZrO2", "space_group": "Fm-3m", "lattice_lengths_A": [5.081, 5.081, 5.081], "face": "(111)", "cells_in_the_ending": 1, "outer_planes_before_relaxing": "O, Zr at 0.7 Å, O at 1.5 Å, O at 2.9 Å", "on_the_relaxed_bare_face": "each element's outermost atom lies at a depth of 0.0 Å for O and 0.8 Å for Zr", "hse06_gap_eV": 5.0, "r2scan_rvv10_gap_without_spin_orbit_coupling_eV": 3.89, "spin_orbit_coupling_included": true, "bare_ionisation_energy_eV": 7.88, "bare_electron_affinity_eV": 2.88}, "film": {"formula": "KTbS2", "space_group": "R-3m", "lattice_lengths_A": [4.038, 4.038, 21.829], "face": "(0001)", "cells_in_the_ending": 2, "outer_planes_before_relaxing": "K, S₂ at 2.1 Å", "on_the_relaxed_bare_face": "each element's outermost atom lies at a depth of 0.0 Å for K, 1.8 Å for S and 3.2 Å for Tb", "note": "The lattice lengths are the unstrained crystal's, and the bare levels the strained film's.", "hse06_gap_eV": 3.14, "r2scan_rvv10_gap_without_spin_orbit_coupling_eV": 2.6, "spin_orbit_coupling_included": true, "bare_ionisation_energy_eV": 2.68, "bare_electron_affinity_eV": -0.46}, "fit": "6 cells of KTbS₂(0001) on 8 of ZrO₂(111), with [1-100] along [10-1], in 89.4 Å² and 240 atoms; the film is strained by +2.7% and +2.7% in the plane and −1.8% along its normal", "values": {"valence_offset_eV": 4.41, "conduction_offset_eV": 2.55, "work_of_separation_J_per_m2": 0.21, "shortest_distance_across_A": 2.93, "interface_dipole_eV": -0.79, "alignment": "staggered (type II), with the lower conduction edge in ZrO₂ and the higher valence edge in KTbS₂"}, "standard_errors": {"valence_offset_eV": 0.2, "conduction_offset_eV": 0.2, "interface_dipole_eV": 0.2}, "definitions": {"valence_offset_eV": "The film's valence edge less the substrate's.", "conduction_offset_eV": "The film's conduction edge less the substrate's.", "work_of_separation_J_per_m2": "The energy to part the interface into two relaxed slabs, with the film still strained.", "shortest_distance_across_A": "The shortest distance between an atom of the substrate and one of the film.", "interface_dipole_eV": "How far joining raises the film's levels against the substrate's, from where a common vacuum level puts them.", "standard_errors": "Rough allowances for tied endings, a field in a slab, charge in r²SCAN's bands or a semimetal's gap on the k-mesh. They aren't statistical, and leave out the method's own error."}, "search": ["the learned potential PET-MAD, with D3's dispersion, relaxed 32 placings, and has a work of separation of 0.55 J/m² for this one", "ZrO₂ ends, before relaxing and in one cell of its face, in O, Zr at 0.7 Å, O at 1.5 Å, O at 2.9 Å", "KTbS₂(0001) is made neutral by a partly filled outer plane, and ends, before relaxing and in 2 cells of its face, in K, S₂ at 2.1 Å", "the potential has no spin, and was given Y in place of Tb"], "other_endings": [], "bonding": "shortest distance across 2.93 Å (K–O, the film's atom first); contacts within 1.17 times their covalent radii and 0.7 Å of both atoms' shortest: K–O 4.5 per nm² at 2.93–3.10 Å", "structure": {"cell_A": [[7.185, 0.0, 0.0], [0.0, 12.445, 0.0], [0.0, 0.0, 56.0]], "symbols": "O Zr O O Zr O O Zr O O Zr O O Zr O O Zr O O Zr O O Zr O O Zr O O Zr O O Zr O O Zr O O Zr O O Zr O O Zr O O Zr O O Zr O O Zr O O Zr O O Zr O O Zr O O Zr O O Zr O O Zr O O Zr O O Zr O O Zr O O Zr O O Zr O O Zr O O Zr O O Zr O O Zr O O Zr O O Zr O O Zr O O Zr O O Zr O O Zr O O Zr O O Zr O O Zr O O Zr O O Zr O O Zr O O Zr O O Zr O O Zr O O Zr O O Zr O O Zr O O Zr O O Zr O O Zr O O Zr O O Zr O K S S Tb Tb S S K K S S Tb Tb S S K K S S Tb Tb S S K K S S Tb Tb S S K K S S Tb Tb S S K K S S Tb Tb S S K K S S Tb Tb S S K K S S Tb Tb S S K K S S Tb Tb S S K", "substrate_atoms": 168, "positions_from_the_learned_potential_A": [[0.0, 2.07, 6.69], [7.18, 12.44, 7.48], [1.8, 1.04, 8.22], [0.0, 12.44, 9.63], [1.79, 1.03, 10.38], [0.0, 2.07, 11.1], [1.8, 1.04, 12.57], [0.0, 2.07, 13.31], [0.0, 0.0, 14.04], [0.0, 2.07, 15.51], [0.0, 0.0, 16.24], [1.8, 1.04, 16.97], [0.0, 0.0, 18.44], [1.8, 1.04, 19.17], [0.0, 2.07, 19.91], [1.74, 0.99, 21.39], [7.15, 2.07, 22.11], [7.09, 0.09, 22.98], [7.14, 2.29, 24.36], [7.14, 0.01, 25.07], [1.65, 0.91, 25.91], [3.6, 2.07, 6.69], [3.59, 12.44, 7.48], [5.39, 1.04, 8.22], [3.59, 12.44, 9.63], [5.38, 1.03, 10.38], [3.59, 2.07, 11.1], [5.39, 1.04, 12.57], [3.59, 2.07, 13.31], [3.59, 0.0, 14.04], [3.59, 2.07, 15.51], [3.59, 0.0, 16.24], [5.39, 1.04, 16.97], [3.59, 0.0, 18.44], [5.39, 1.04, 19.17], [3.59, 2.07, 19.91], [5.4, 1.01, 21.36], [3.54, 2.05, 22.07], [3.6, 0.07, 22.88], [3.47, 2.08, 24.39], [3.5, 12.37, 25.03], [5.37, 1.0, 25.78], [1.8, 5.19, 6.69], [1.79, 3.1, 7.48], [3.59, 4.15, 8.22], [1.8, 3.11, 9.63], [3.59, 4.15, 10.38], [1.8, 5.18, 11.1], [3.59, 4.15, 12.57], [1.8, 5.19, 13.31], [1.8, 3.11, 14.04], [1.8, 5.19, 15.51], [1.8, 3.11, 16.24], [3.59, 4.15, 16.97], [1.8, 3.11, 18.44], [3.59, 4.15, 19.17], [1.8, 5.19, 19.91], [3.58, 4.22, 21.4], [1.79, 5.18, 22.05], [1.8, 3.08, 22.81], [1.8, 5.18, 24.17], [1.73, 3.26, 24.96], [3.61, 4.25, 25.82], [0.0, 8.3, 6.69], [7.18, 6.21, 7.48], [1.8, 7.26, 8.22], [0.0, 6.22, 9.63], [1.79, 7.26, 10.38], [0.0, 8.3, 11.1], [1.8, 7.26, 12.57], [0.0, 8.3, 13.31], [0.0, 6.22, 14.04], [0.0, 8.3, 15.51], [0.0, 6.22, 16.24], [1.8, 7.26, 16.97], [0.0, 6.22, 18.44], [1.8, 7.26, 19.17], [0.0, 8.3, 19.91], [1.86, 7.22, 21.39], [0.04, 8.29, 22.07], [7.17, 6.31, 22.85], [0.08, 8.32, 24.39], [0.05, 6.17, 25.0], [1.94, 7.2, 25.85], [5.39, 5.19, 6.69], [5.39, 3.1, 7.48], [0.0, 4.15, 8.22], [5.39, 3.11, 9.63], [7.18, 4.15, 10.38], [5.39, 5.18, 11.1], [7.19, 4.15, 12.57], [5.39, 5.19, 13.31], [5.39, 3.11, 14.04], [5.39, 5.19, 15.51], [5.39, 3.11, 16.24], [7.19, 4.15, 16.97], [5.39, 3.11, 18.44], [0.0, 4.15, 19.17], [5.39, 5.19, 19.91], [7.17, 4.17, 21.44], [5.39, 5.21, 22.1], [5.27, 3.02, 22.84], [5.58, 5.03, 24.31], [5.2, 3.02, 24.93], [0.37, 4.39, 26.1], [3.6, 8.3, 6.69], [3.59, 6.21, 7.48], [5.39, 7.26, 8.22], [3.59, 6.22, 9.63], [5.38, 7.26, 10.38], [3.59, 8.3, 11.1], [5.39, 7.26, 12.57], [3.59, 8.3, 13.31], [3.59, 6.22, 14.04], [3.59, 8.3, 15.51], [3.59, 6.22, 16.24], [5.39, 7.26, 16.97], [3.59, 6.22, 18.44], [5.39, 7.26, 19.17], [3.59, 8.3, 19.91], [5.37, 7.23, 21.35], [3.63, 8.29, 22.09], [3.7, 6.28, 22.98], [3.66, 8.48, 24.32], [3.65, 6.25, 25.06], [5.4, 7.21, 25.78], [1.8, 11.41, 6.69], [1.79, 9.33, 7.48], [3.59, 10.37, 8.22], [1.8, 9.33, 9.63], [3.59, 10.37, 10.38], [1.8, 11.41, 11.1], [3.59, 10.37, 12.57], [1.8, 11.41, 13.31], [1.8, 9.33, 14.04], [1.8, 11.41, 15.51], [1.8, 9.33, 16.24], [3.59, 10.37, 16.97], [1.8, 9.33, 18.44], [3.59, 10.37, 19.17], [1.8, 11.41, 19.91], [3.6, 10.39, 21.44], [1.8, 11.4, 22.07], [1.79, 9.28, 22.82], [1.77, 11.38, 24.19], [1.89, 9.38, 24.96], [3.3, 10.53, 26.02], [5.39, 11.41, 6.69], [5.39, 9.33, 7.48], [0.0, 10.37, 8.22], [5.39, 9.33, 9.63], [7.18, 10.37, 10.38], [5.39, 11.41, 11.1], [7.19, 10.37, 12.57], [5.39, 11.41, 13.31], [5.39, 9.33, 14.04], [5.39, 11.41, 15.51], [5.39, 9.33, 16.24], [7.19, 10.37, 16.97], [5.39, 9.33, 18.44], [0.0, 10.37, 19.17], [5.39, 11.41, 19.91], [0.01, 10.44, 21.41], [5.38, 11.44, 22.11], [5.5, 9.27, 22.83], [5.24, 11.27, 24.31], [5.55, 9.29, 24.95], [7.17, 10.46, 25.88], [1.4, 10.48, 49.31], [3.75, 10.49, 47.47], [0.2, 8.41, 47.52], [6.13, 10.48, 46.09], [2.59, 8.41, 46.02], [1.35, 10.49, 44.62], [4.99, 8.41, 44.62], [0.17, 8.41, 42.51], [3.77, 10.49, 42.51], [2.57, 8.41, 40.39], [6.16, 10.49, 40.39], [4.96, 8.41, 38.94], [1.37, 10.49, 38.94], [0.17, 8.41, 37.49], [3.77, 10.49, 37.49], [6.16, 10.49, 35.37], [2.57, 8.41, 35.37], [1.4, 10.48, 33.34], [4.94, 8.42, 33.32], [3.79, 10.48, 31.79], [0.16, 8.41, 31.85], [6.19, 10.5, 30.47], [2.54, 8.41, 30.42], [1.44, 10.58, 28.44], [1.4, 2.19, 49.31], [3.75, 2.19, 47.47], [0.2, 0.12, 47.52], [6.13, 2.19, 46.09], [2.59, 0.11, 46.02], [1.35, 2.19, 44.62], [4.99, 0.12, 44.62], [0.17, 0.12, 42.51], [3.77, 2.19, 42.51], [2.57, 0.12, 40.39], [6.16, 2.19, 40.39], [4.96, 0.12, 38.94], [1.37, 2.19, 38.94], [0.17, 0.12, 37.49], [3.77, 2.19, 37.49], [6.16, 2.19, 35.37], [2.57, 0.12, 35.37], [1.39, 2.19, 33.37], [4.94, 0.1, 33.35], [3.79, 2.19, 31.83], [0.15, 0.11, 31.89], [6.19, 2.19, 30.53], [2.54, 0.14, 30.46], [1.25, 2.2, 28.5], [1.4, 6.34, 49.31], [3.75, 6.34, 47.47], [0.2, 4.26, 47.52], [6.13, 6.33, 46.09], [2.59, 4.26, 46.02], [1.35, 6.34, 44.62], [4.99, 4.27, 44.62], [0.17, 4.27, 42.51], [3.77, 6.34, 42.51], [2.57, 4.26, 40.39], [6.16, 6.34, 40.39], [4.96, 4.27, 38.94], [1.37, 6.34, 38.94], [0.17, 4.27, 37.49], [3.77, 6.34, 37.49], [6.16, 6.34, 35.37], [2.57, 4.27, 35.37], [1.39, 6.35, 33.35], [4.94, 4.27, 33.35], [3.79, 6.34, 31.8], [0.16, 4.27, 31.9], [6.19, 6.32, 30.48], [2.54, 4.25, 30.46], [1.39, 6.24, 28.47]], "relaxed_positions_A": [[0.0, 2.07, 6.69], [7.18, 12.44, 7.48], [1.8, 1.04, 8.22], [0.0, 12.44, 9.63], [1.79, 1.03, 10.38], [0.0, 2.07, 11.1], [1.8, 1.04, 12.57], [0.0, 2.07, 13.31], [0.0, 0.0, 14.04], [0.0, 2.07, 15.51], [0.0, 0.0, 16.24], [1.8, 1.04, 16.97], [0.0, 0.0, 18.44], [1.8, 1.04, 19.17], [0.0, 2.07, 19.91], [1.73, 0.98, 21.38], [7.15, 2.08, 22.14], [7.09, 0.08, 23.0], [7.14, 2.31, 24.34], [7.14, 0.01, 25.09], [1.66, 0.95, 25.84], [3.6, 2.07, 6.69], [3.59, 12.44, 7.48], [5.39, 1.04, 8.22], [3.59, 12.44, 9.63], [5.38, 1.03, 10.38], [3.59, 2.07, 11.1], [5.39, 1.04, 12.57], [3.59, 2.07, 13.31], [3.59, 0.0, 14.04], [3.59, 2.07, 15.51], [3.59, 0.0, 16.24], [5.39, 1.04, 16.97], [3.59, 0.0, 18.44], [5.39, 1.04, 19.17], [3.59, 2.07, 19.91], [5.4, 1.0, 21.35], [3.55, 2.05, 22.11], [3.6, 0.08, 22.89], [3.5, 2.11, 24.38], [3.51, 12.37, 25.08], [5.37, 0.99, 25.73], [1.8, 5.19, 6.69], [1.79, 3.1, 7.48], [3.59, 4.15, 8.22], [1.8, 3.11, 9.63], [3.59, 4.15, 10.38], [1.8, 5.18, 11.1], [3.59, 4.15, 12.57], [1.8, 5.19, 13.31], [1.8, 3.11, 14.04], [1.8, 5.19, 15.51], [1.8, 3.11, 16.24], [3.59, 4.15, 16.97], [1.8, 3.11, 18.44], [3.59, 4.15, 19.17], [1.8, 5.19, 19.91], [3.59, 4.23, 21.4], [1.8, 5.19, 22.08], [1.8, 3.06, 22.8], [1.78, 5.16, 24.16], [1.72, 3.24, 24.98], [3.6, 4.26, 25.79], [0.0, 8.3, 6.69], [7.18, 6.21, 7.48], [1.8, 7.26, 8.22], [0.0, 6.22, 9.63], [1.79, 7.26, 10.38], [0.0, 8.3, 11.1], [1.8, 7.26, 12.57], [0.0, 8.3, 13.31], [0.0, 6.22, 14.04], [0.0, 8.3, 15.51], [0.0, 6.22, 16.24], [1.8, 7.26, 16.97], [0.0, 6.22, 18.44], [1.8, 7.26, 19.17], [0.0, 8.3, 19.91], [1.86, 7.21, 21.38], [0.04, 8.29, 22.11], [7.17, 6.32, 22.86], [0.07, 8.35, 24.37], [0.05, 6.16, 25.03], [1.91, 7.2, 25.8], [5.39, 5.19, 6.69], [5.39, 3.1, 7.48], [0.0, 4.15, 8.22], [5.39, 3.11, 9.63], [7.18, 4.15, 10.38], [5.39, 5.18, 11.1], [7.19, 4.15, 12.57], [5.39, 5.19, 13.31], [5.39, 3.11, 14.04], [5.39, 5.19, 15.51], [5.39, 3.11, 16.24], [7.19, 4.15, 16.97], [5.39, 3.11, 18.44], [0.0, 4.15, 19.17], [5.39, 5.19, 19.91], [7.17, 4.17, 21.44], [5.39, 5.21, 22.13], [5.28, 3.02, 22.83], [5.57, 5.03, 24.29], [5.21, 3.04, 24.97], [0.34, 4.38, 26.06], [3.6, 8.3, 6.69], [3.59, 6.21, 7.48], [5.39, 7.26, 8.22], [3.59, 6.22, 9.63], [5.38, 7.26, 10.38], [3.59, 8.3, 11.1], [5.39, 7.26, 12.57], [3.59, 8.3, 13.31], [3.59, 6.22, 14.04], [3.59, 8.3, 15.51], [3.59, 6.22, 16.24], [5.39, 7.26, 16.97], [3.59, 6.22, 18.44], [5.39, 7.26, 19.17], [3.59, 8.3, 19.91], [5.37, 7.22, 21.34], [3.63, 8.3, 22.13], [3.68, 6.29, 22.99], [3.65, 8.5, 24.33], [3.64, 6.25, 25.09], [5.41, 7.2, 25.73], [1.8, 11.41, 6.69], [1.79, 9.33, 7.48], [3.59, 10.37, 8.22], [1.8, 9.33, 9.63], [3.59, 10.37, 10.38], [1.8, 11.41, 11.1], [3.59, 10.37, 12.57], [1.8, 11.41, 13.31], [1.8, 9.33, 14.04], [1.8, 11.41, 15.51], [1.8, 9.33, 16.24], [3.59, 10.37, 16.97], [1.8, 9.33, 18.44], [3.59, 10.37, 19.17], [1.8, 11.41, 19.91], [3.6, 10.4, 21.44], [1.8, 11.41, 22.09], [1.8, 9.27, 22.81], [1.79, 11.37, 24.18], [1.88, 9.4, 24.99], [3.28, 10.55, 26.02], [5.39, 11.41, 6.69], [5.39, 9.33, 7.48], [0.0, 10.37, 8.22], [5.39, 9.33, 9.63], [7.18, 10.37, 10.38], [5.39, 11.41, 11.1], [7.19, 10.37, 12.57], [5.39, 11.41, 13.31], [5.39, 9.33, 14.04], [5.39, 11.41, 15.51], [5.39, 9.33, 16.24], [7.19, 10.37, 16.97], [5.39, 9.33, 18.44], [0.0, 10.37, 19.17], [5.39, 11.41, 19.91], [0.01, 10.45, 21.41], [5.38, 11.44, 22.14], [5.48, 9.26, 22.82], [5.23, 11.26, 24.3], [5.55, 9.28, 24.98], [7.19, 10.47, 25.84], [1.41, 10.48, 49.28], [3.76, 10.48, 47.44], [0.21, 8.4, 47.49], [6.14, 10.48, 46.06], [2.6, 8.4, 45.99], [1.36, 10.48, 44.59], [5.0, 8.41, 44.59], [0.18, 8.41, 42.48], [3.78, 10.48, 42.48], [2.58, 8.41, 40.36], [6.17, 10.48, 40.36], [4.97, 8.41, 38.91], [1.38, 10.48, 38.91], [0.18, 8.41, 37.46], [3.78, 10.48, 37.46], [6.17, 10.48, 35.34], [2.58, 8.41, 35.34], [1.4, 10.48, 33.22], [4.96, 8.41, 33.21], [3.81, 10.48, 31.73], [0.16, 8.41, 31.78], [6.2, 10.49, 30.34], [2.56, 8.4, 30.3], [1.42, 10.53, 28.5], [1.41, 2.18, 49.28], [3.76, 2.18, 47.44], [0.21, 0.11, 47.49], [6.14, 2.18, 46.06], [2.6, 0.11, 45.99], [1.36, 2.18, 44.59], [5.0, 0.11, 44.59], [0.18, 0.11, 42.48], [3.78, 2.18, 42.48], [2.58, 0.11, 40.36], [6.17, 2.18, 40.36], [4.97, 0.11, 38.91], [1.38, 2.18, 38.91], [0.18, 0.11, 37.46], [3.78, 2.18, 37.46], [6.17, 2.18, 35.34], [2.58, 0.11, 35.34], [1.39, 2.18, 33.24], [4.96, 0.1, 33.23], [3.8, 2.18, 31.76], [0.16, 0.11, 31.8], [6.17, 2.18, 30.36], [2.57, 0.13, 30.33], [1.32, 2.2, 28.54], [1.41, 6.33, 49.28], [3.76, 6.33, 47.44], [0.21, 4.26, 47.49], [6.14, 6.33, 46.06], [2.6, 4.26, 45.99], [1.36, 6.33, 44.59], [5.0, 4.26, 44.59], [0.18, 4.26, 42.48], [3.78, 6.33, 42.48], [2.58, 4.26, 40.36], [6.17, 6.33, 40.36], [4.97, 4.26, 38.91], [1.38, 6.33, 38.91], [0.18, 4.26, 37.46], [3.78, 6.33, 37.46], [6.17, 6.33, 35.34], [2.58, 4.26, 35.34], [1.4, 6.34, 33.23], [4.96, 4.26, 33.23], [3.81, 6.33, 31.74], [0.16, 4.26, 31.81], [6.19, 6.33, 30.35], [2.57, 4.25, 30.34], [1.37, 6.26, 28.52]], "largest_force_eV_per_A": 0.071}, "notes_on_the_results": {"warnings": ["In the slab of KTbS₂, the elements' potentials have shifted from the bulk's by amounts that differ by 0.27 eV, and their mean places its edges.", "KTbS₂'s bare levels, and so the dipole, are those of its partly filled plane, and may be far from a real surface's. So may the line-up, where the crystals hardly bond.", "In r²SCAN's narrower gaps the two crystals' bands overlap, so charge that passes between them may make the offsets too small."]}, "run_times": ["structure search with the learned potential PET-MAD and D3 (240 atoms): 642 s on 16 vCPUs (AMD EPYC).", "r²SCAN+rVV10 potentials and edges of a bulk crystal in our DFT code, 2 runs (3 to 4 atoms): 3 to 4 s each on 16 vCPUs (AMD EPYC).", "HSE06 band edges of a bulk crystal in our DFT code (3 atoms): 7 s on 16 vCPUs (Intel Xeon).", "HSE06 band edges of a bulk crystal in our DFT code (4 atoms): 38 s on 16 vCPUs (Intel Xeon).", "r²SCAN+rVV10 relaxation of a slab in our DFT code, 3 runs (72 to 240 atoms): 146 to 934 s each on 16 vCPUs (AMD EPYC, Intel Xeon).", "r²SCAN+rVV10 single point of a slab in our DFT code, 3 runs (72 to 240 atoms): 75 to 468 s each on 16 vCPUs (AMD EPYC, Intel Xeon)."]}